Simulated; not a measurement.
{"series": "The 180° wall on (010), with the tetragonal pattern reversed and the polar layers in register, which is locally Pbca, moving so that the threefold oxygens pass through the cations' plane, into the next tetrahedron along c, with Sr in place of a cation, with a charge of −2, at (0, 0, 0) of the non-polar parent's cell, in a supercell of 168 sites", "what_changes": "the crystal", "about": "These values are gathered from the members' own records, and the series may have further members that aren't given here. A pair of members is compared in the methods that have both. The methods disagree on it if two put it in opposite orders, each by more than any stated margin, and it's otherwise too close to tell if one is within that margin. Signs are counted likewise. A percentage is null where the mean size is within the margin. Agreement between methods doesn't show that they're right.", "quantities": [{"quantity": "the defect's binding energy to the wall, in eV", "methods_and_checks": ["Plane-wave PAW DFT at 0 K in the DFT code. The structures are r²SCAN+rVV10's, and the other methods are single points on those, scaled to their own lattices. No measured binding energy was found. In cells of 1.5 to 2.25 times the area, those of 54 cases in wurtzites changed on average by 7% of their mean size (one more took another form), three in PbTiO₃ by 27% and nine in HfO₂ by 23%."], "members": [{"member": "HfO₂", "r²SCAN+rVV10": 0.105, "r²SCAN": 0.108, "PBEsol": 0.098, "LDA": 0.094, "HSE06": 0.109}, {"member": "Hf₀.₅Zr₀.₅O₂ (ordered, in planes that alternate along c)", "r²SCAN+rVV10": 0.101, "r²SCAN": 0.107, "PBEsol": 0.097, "LDA": 0.09, "HSE06": 0.114}, {"member": "ZrO₂", "r²SCAN+rVV10": 0.107, "r²SCAN": 0.112, "PBEsol": 0.1, "LDA": 0.093, "HSE06": 0.117}], "agreement": {"margin": 0.02, "all methods": {"on_each_member's_sign": {"agree": 3, "disagree": 0}, "on_each_pair's_order": {"agree": 0, "disagree": 0, "too_close_to_tell": 3}}, "r²SCAN against r²SCAN+rVV10": {"on_each_member's_sign": {"agree": 3, "disagree": 0}, "on_each_pair's_order": {"agree": 0, "disagree": 0, "too_close_to_tell": 3}, "mean_difference": 0.00467, "mean_absolute_difference_as_percent_of_the_mean_size": 4.5, "mean_absolute_difference_in_changes_between_members_as_percent_of_their_mean_size": null}, "PBEsol against r²SCAN+rVV10": {"on_each_member's_sign": {"agree": 3, "disagree": 0}, "on_each_pair's_order": {"agree": 0, "disagree": 0, "too_close_to_tell": 3}, "mean_difference": -0.006, "mean_absolute_difference_as_percent_of_the_mean_size": 5.8, "mean_absolute_difference_in_changes_between_members_as_percent_of_their_mean_size": null}, "LDA against r²SCAN+rVV10": {"on_each_member's_sign": {"agree": 3, "disagree": 0}, "on_each_pair's_order": {"agree": 0, "disagree": 0, "too_close_to_tell": 3}, "mean_difference": -0.012, "mean_absolute_difference_as_percent_of_the_mean_size": 11.5, "mean_absolute_difference_in_changes_between_members_as_percent_of_their_mean_size": null}, "HSE06 against r²SCAN+rVV10": {"on_each_member's_sign": {"agree": 3, "disagree": 0}, "on_each_pair's_order": {"agree": 0, "disagree": 0, "too_close_to_tell": 3}, "mean_difference": 0.009, "mean_absolute_difference_as_percent_of_the_mean_size": 8.6, "mean_absolute_difference_in_changes_between_members_as_percent_of_their_mean_size": null}}}, {"quantity": "the barrier of the step through the defect, as the mean of its two directions, less the clean wall's, in eV", "methods_and_checks": ["Plane-wave PAW DFT at 0 K in the DFT code. The structures are r²SCAN+rVV10's, and the other methods are single points on those, scaled to their own lattices. These barriers are for a periodic cell, and none has been checked against a measurement. In AlN eight defects' effects on one changed by 100% of their mean size, on average, in a cell of twice the area."], "members": [{"member": "HfO₂", "r²SCAN+rVV10": 0.043, "r²SCAN": 0.075, "PBEsol": 0.045, "LDA": -0.002, "HSE06": 0.072}, {"member": "Hf₀.₅Zr₀.₅O₂ (ordered, in planes that alternate along c)", "r²SCAN+rVV10": 0.066, "r²SCAN": 0.096, "PBEsol": 0.065, "LDA": 0.014, "HSE06": 0.099}, {"member": "ZrO₂", "r²SCAN+rVV10": 0.033, "r²SCAN": 0.061, "PBEsol": 0.038, "LDA": -0.009, "HSE06": 0.068}], "agreement": {"margin": 0.02, "all methods": {"on_each_member's_sign": {"agree": 0, "disagree": 0, "too_close_to_tell": 3}, "on_each_pair's_order": {"agree": 1, "disagree": 0, "too_close_to_tell": 2}}, "r²SCAN against r²SCAN+rVV10": {"on_each_member's_sign": {"agree": 3, "disagree": 0}, "on_each_pair's_order": {"agree": 2, "disagree": 0, "too_close_to_tell": 1}, "mean_difference": 0.03, "mean_absolute_difference_as_percent_of_the_mean_size": 63.4, "mean_absolute_difference_in_changes_between_members_as_percent_of_their_mean_size": 12.1}, "PBEsol against r²SCAN+rVV10": {"on_each_member's_sign": {"agree": 3, "disagree": 0}, "on_each_pair's_order": {"agree": 1, "disagree": 0, "too_close_to_tell": 2}, "mean_difference": 0.002, "mean_absolute_difference_as_percent_of_the_mean_size": 5.6, "mean_absolute_difference_in_changes_between_members_as_percent_of_their_mean_size": 18.2}, "LDA against r²SCAN+rVV10": {"on_each_member's_sign": {"agree": 0, "disagree": 0, "too_close_to_tell": 3}, "on_each_pair's_order": {"agree": 1, "disagree": 0, "too_close_to_tell": 2}, "mean_difference": -0.0463, "mean_absolute_difference_as_percent_of_the_mean_size": 97.9, "mean_absolute_difference_in_changes_between_members_as_percent_of_their_mean_size": 30.3}, "HSE06 against r²SCAN+rVV10": {"on_each_member's_sign": {"agree": 3, "disagree": 0}, "on_each_pair's_order": {"agree": 2, "disagree": 0, "too_close_to_tell": 1}, "mean_difference": 0.0323, "mean_absolute_difference_as_percent_of_the_mean_size": 68.3, "mean_absolute_difference_in_changes_between_members_as_percent_of_their_mean_size": 18.2}}}, {"quantity": "the highest climb to pass the defect, in the harder direction, less the clean wall's barrier, in eV", "methods_and_checks": ["Plane-wave PAW DFT at 0 K in the DFT code. The structures are r²SCAN+rVV10's, and the other methods are single points on those, scaled to their own lattices. These barriers are for a periodic cell, and none has been checked against a measurement. In AlN eight defects' effects on one changed by 100% of their mean size, on average, in a cell of twice the area."], "members": [{"member": "HfO₂", "r²SCAN+rVV10": 0.264, "r²SCAN": 0.258, "PBEsol": 0.253, "LDA": 0.259, "HSE06": 0.254}, {"member": "Hf₀.₅Zr₀.₅O₂ (ordered, in planes that alternate along c)", "r²SCAN+rVV10": 0.23, "r²SCAN": 0.224, "PBEsol": 0.223, "LDA": 0.227, "HSE06": 0.224}, {"member": "ZrO₂", "r²SCAN+rVV10": 0.2, "r²SCAN": 0.193, "PBEsol": 0.193, "LDA": 0.199, "HSE06": 0.193}], "agreement": {"margin": 0.02, "all methods": {"on_each_member's_sign": {"agree": 3, "disagree": 0}, "on_each_pair's_order": {"agree": 3, "disagree": 0}}, "r²SCAN against r²SCAN+rVV10": {"on_each_member's_sign": {"agree": 3, "disagree": 0}, "on_each_pair's_order": {"agree": 3, "disagree": 0}, "mean_difference": -0.00633, "mean_absolute_difference_as_percent_of_the_mean_size": 2.7, "mean_absolute_difference_in_changes_between_members_as_percent_of_their_mean_size": 1.6}, "PBEsol against r²SCAN+rVV10": {"on_each_member's_sign": {"agree": 3, "disagree": 0}, "on_each_pair's_order": {"agree": 3, "disagree": 0}, "mean_difference": -0.00833, "mean_absolute_difference_as_percent_of_the_mean_size": 3.6, "mean_absolute_difference_in_changes_between_members_as_percent_of_their_mean_size": 6.3}, "LDA against r²SCAN+rVV10": {"on_each_member's_sign": {"agree": 3, "disagree": 0}, "on_each_pair's_order": {"agree": 3, "disagree": 0}, "mean_difference": -0.003, "mean_absolute_difference_as_percent_of_the_mean_size": 1.3, "mean_absolute_difference_in_changes_between_members_as_percent_of_their_mean_size": 6.3}, "HSE06 against r²SCAN+rVV10": {"on_each_member's_sign": {"agree": 3, "disagree": 0}, "on_each_pair's_order": {"agree": 3, "disagree": 0}, "mean_difference": -0.00767, "mean_absolute_difference_as_percent_of_the_mean_size": 3.3, "mean_absolute_difference_in_changes_between_members_as_percent_of_their_mean_size": 6.3}}}]}